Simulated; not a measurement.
{"material": "Pm-3m ZrRu(100) on Ia-3 Lu₂O₃(100)", "family": "metals on semiconductors and insulators", "design": {"substrate": "Lu2O3", "film": "ZrRu", "fit": 1}, "method": "One abrupt interface between two stoichiometric slabs in vacuum, at 0 K, with the film strained to the substrate. Indices are on the axes of each space group's standard setting. Each crystal was relaxed beforehand in r²SCAN+rVV10 in VASP. The learned potential PET-MAD ranked its faces and endings, and with D3 chose the arrangement, and but for magnetic metals and some other magnets set the film's thinning and inner displacements and each slab's far face, which DFT holds as they are. r²SCAN+rVV10 in our DFT code (PAW, 480 eV, dipole correction) relaxed up to 6 Å on each side of the interface, and the same atoms of each slab alone, for up to three pairs of endings. The values are those of the pair with the highest work of separation less the cost of its two cuts, which is the potential's less what the bare slabs gain in DFT. Band edges are those of the unstrained bulk crystals in HSE06, plus any spin–orbit shift from r²SCAN in VASP, lined up by the atoms' potentials in each slab's middle, and followed to the interface along any field there.", "check_against_measurements": {"summary": "The barriers were compared with published measurements on 249 pairs, whatever face was measured and with a pair's two barriers related by its measured gap, and were 0.45 eV off for electrons and 0.53 for holes (root mean square), with the largest misses on wide gaps. Their differences between two substrates under one metal beat predicting none, though for electrons only narrowly without the gaps of over 5 eV, but those between two metals on one substrate didn't: they were 0.44 eV off against 0.38, though 70% of those measured at 0.2 eV or more had the right sign. The works were compared with those of 62 pairs, mostly from liquid drops on ceramics or glass and then raised by 28% (the median by which the solid metals' calculated surface energies exceed their liquids' measured surface tensions), and were 0.76 J/m² too high on average, most of all on nitrides, SiC and diamond, and their differences were worse than predicting none (1.04 against 0.54 J/m²). The dipole is unchecked. Where two metals' barriers were calculated to differ by 0.65 eV or more, the measured difference was typically a third of that, so a ranking of metals is the calculation's, and may not hold in real contacts. The 25 electron barriers that were calculated at 0.6 eV or less, with 1.5 eV or more for holes, were 0.5 eV too low on average. About a fifth of the library was added after this comparison: most of its magnets, ordered alloys and semimetals, every crystal of over 24 atoms, and those with Pr, Nd or a noble gas. Eleven electron barriers with those metals, seven of them Cr's, were then 0.77 eV off, or 0.43 without Cr on BN, which was 2.2 eV too low. Three more were stopped unfinished.", "properties": {"electron barrier": {"bar": "missed, with an error in a change of substrate of 0.63 eV, against a bar of 0.40 and 1.31 for predicting no change", "least_change_taken_as_resolved": "0.65 eV"}, "hole barrier": {"bar": "missed, with an error in a change of substrate of 0.80 eV, against a bar of 0.40 and 1.71 for predicting no change", "least_change_taken_as_resolved": "0.8 eV"}}, "failed": {"a barrier's change between two metals on one substrate": "an error of 0.44 eV, against a bar of 0.40 and 0.38 for predicting no change", "work of separation": "an error in a change of 1.04 J/m², against a bar of 0.45 and 0.54 for predicting no change"}}, "warnings": ["The 4f electrons of Lu are held in the core, as for a trivalent atom, by pslibrary's PAW files with an added f projector that was set by agreement with VASP.", "Only those faces of Lu₂O₃ that have small cells were tried, so it may have one of lower energy.", "Nothing tests how far the two crystals would react in time, or whether this interface could be grown. Other faces, endings or oxygen contents can give very different values."], "caution": "Some of these results are doubtful; see the notes after them.", "substrate": {"formula": "Lu2O3", "space_group": "Ia-3", "face": "(100)", "cells_in_the_ending": 1, "outer_planes_before_relaxing": "O, Lu₂ at 1.2 Å, Lu₂ at 1.6 Å, O₇ at 2.4 Å (the cut goes through a plane of O₈, and leaves it partly filled, with O)", "on_the_relaxed_bare_face": "each element's outermost atom lies at a depth of 0.0 Å for O and 1.2 Å for Lu", "hse06_gap_eV": 5.72, "r2scan_rvv10_gap_without_spin_orbit_coupling_eV": 4.64, "spin_orbit_coupling_included": true, "bare_ionisation_energy_eV": 5.89, "bare_electron_affinity_eV": 0.17}, "film": {"formula": "ZrRu", "space_group": "Pm-3m", "face": "(100)", "cells_in_the_ending": 1, "outer_planes_before_relaxing": "Ru, Zr at 1.6 Å", "on_the_relaxed_bare_face": "each element's outermost atom lies at a depth of 0.0 Å for Ru and 1.3 Å for Zr", "note": "The lattice lengths are the unstrained crystal's, and the bare levels the strained film's.", "bare_work_function_eV": 3.99}, "fit": "10 cells of ZrRu(100) on 1 of Lu₂O₃(100), with [03-1] along [001], in 104.8 Å² and 240 atoms; the film is strained by −0.5% and −0.5% in the plane and +0.3% along its normal", "values": {"electron_barrier_eV": 1.73, "hole_barrier_eV": 3.98, "work_of_separation_J_per_m2": 1.89, "shortest_distance_across_A": 2.07, "interface_dipole_eV": 2.08}, "standard_errors": {"work_of_separation_J_per_m2": 0.05, "electron_barrier_eV": 0.1, "hole_barrier_eV": 0.1, "interface_dipole_eV": 0.87, "shortest_distance_across_A": 0.04}, "definitions": {"electron_barrier_eV": "The substrate's conduction edge less the Fermi level.", "hole_barrier_eV": "The Fermi level less the substrate's valence edge.", "work_of_separation_J_per_m2": "The energy to part the interface into two relaxed slabs, with the film still strained.", "shortest_distance_across_A": "The shortest distance between an atom of the substrate and one of the film.", "interface_dipole_eV": "How far joining raises the film's levels against the substrate's, from where a common vacuum level puts them.", "standard_errors": "Rough allowances for tied endings, a field in a slab, charge in r²SCAN's bands or a semimetal's gap on the k-mesh. They aren't statistical, and leave out the method's own error."}, "search": ["the learned potential PET-MAD, with D3's dispersion, relaxed 64 placings of 4 pairs of endings, and has a work of separation of 2.10 J/m² for this one", "Lu₂O₃ ends, before relaxing and in one cell of its face, in O, Lu₂ at 1.2 Å, Lu₂ at 1.6 Å, O₇ at 2.4 Å (the cut goes through a plane of O₈, and leaves it partly filled, with O)", "ZrRu ends, before relaxing and in one cell of its face, in Ru, Zr at 1.6 Å"], "other_endings": ["in the same DFT with Lu₂O₃ ending in O₂, Lu₂ at 1.2 Å, Lu₂ at 1.6 Å, O₆ at 2.4 Å (the cut goes through a plane of O₈, and leaves it partly filled, with O₂) and ZrRu ending in Zr, Ru at 1.6 Å, which ranks 0.04 J/m² behind: electron barrier 1.81 eV, hole barrier 3.90 eV, dipole +0.35 eV and work of separation 1.78 J/m², with a bare ionisation energy of 7.80 eV for Lu₂O₃, a bare work function of 4.25 eV for ZrRu and Zr–O nearest across (its joined cell's furthest atom, of O, moved 0.54 Å; less sure, for states deep in a bare slab's gap and an unsettled relaxation)", "in the same DFT with ZrRu ending in Zr, Ru at 1.6 Å, which ranks 0.24 J/m² behind: electron barrier 1.24 eV, hole barrier 4.48 eV, dipole +2.84 eV and work of separation 1.65 J/m², with a bare work function of 4.25 eV for ZrRu and Zr–O nearest across (its joined cell's furthest atom, of Zr, moved 2.24 Å; less sure, for a field in a slab, states deep in a bare slab's gap, a rearranged joined cell and the start of a reaction or of mixing)", "another pair of endings ties with the first, in this ranking or in the potential's alone, so its values could have come first"], "bonding": "shortest distance across 2.07 Å (Ru–O, the film's atom first); contacts within 1.17 times their covalent radii and 0.7 Å of both atoms' shortest: Ru–O 7.6 per nm² at 2.07–2.39 Å, Zr–O 1.9 per nm² at 2.22–2.25 Å, Ru–Lu 10.5 per nm² at 2.58–2.96 Å, Zr–Lu 1.9 per nm² at 3.13–3.22 Å", "structure": {"cell_A": [[10.239, 0.0, 0.0], [0.0, 10.239, 0.0], [0.0, 0.0, 48.0]], "symbols": "O Lu Lu Lu Lu O O O O O O O O O O O Lu Lu Lu Lu Lu Lu Lu Lu O O O O O O O O O O O O Lu Lu Lu Lu Lu Lu Lu Lu O O O O O O O O O O O O Lu Lu Lu Lu Lu Lu Lu Lu O O O O O O O O O O O O Lu Lu Lu Lu Lu Lu Lu Lu O O O O O O O O O O O O Lu Lu Lu Lu Lu Lu Lu Lu O O O O O O O O O O O O Lu Lu Lu Lu Lu Lu Lu Lu O O O O O O O O O O O O Lu Lu Lu Lu Lu Lu Lu Lu O O O O O O O O O O O Lu Lu Lu Lu O Zr Ru Zr Ru Zr Ru Zr Ru Zr Ru Zr Ru Zr Ru Zr Ru Zr Ru Zr Ru Zr Ru Zr Ru Zr Ru Zr Ru Zr Ru Zr Ru Zr Ru Zr Ru Zr Ru Zr Ru Zr Ru Zr Ru Zr Ru Zr Ru Zr Ru Zr Ru Zr Ru Zr Ru Zr Ru Zr Ru Zr Ru Zr Ru Zr Ru Zr Ru Zr Ru Zr Ru Zr Ru Zr Ru Zr Ru Zr Ru", "substrate_atoms": 160, "positions_from_the_learned_potential_A": [[8.64, 6.4, 6.99], [4.77, 7.44, 8.2], [9.75, 7.62, 8.2], [2.53, 0.13, 8.53], [7.92, 5.1, 8.45], [1.36, 8.55, 8.93], [9.25, 3.62, 9.2], [6.37, 6.76, 9.15], [3.85, 1.58, 9.17], [3.63, 6.19, 9.25], [8.79, 9.01, 9.28], [6.96, 0.85, 9.42], [6.46, 4.0, 9.63], [1.24, 1.13, 9.73], [9.1, 6.34, 9.76], [4.07, 9.03, 9.29], [7.63, 7.8, 10.63], [7.76, 2.46, 10.38], [2.67, 2.43, 10.69], [2.55, 7.62, 10.59], [5.29, 0.43, 10.42], [10.12, 4.73, 10.75], [10.18, 9.93, 10.6], [5.22, 5.33, 10.61], [9.19, 1.22, 11.68], [4.03, 3.87, 11.65], [6.14, 9.03, 11.65], [1.13, 6.34, 11.6], [3.58, 1.1, 11.98], [1.57, 9.1, 11.91], [6.69, 6.24, 11.97], [8.69, 4.01, 12.03], [3.88, 6.68, 12.07], [6.37, 1.62, 12.05], [8.98, 8.69, 12.12], [1.26, 3.55, 11.98], [2.58, 5.12, 12.86], [7.64, 0.05, 12.85], [9.9, 2.55, 13.21], [0.33, 7.69, 13.19], [5.44, 7.68, 13.19], [4.82, 2.54, 13.2], [7.67, 5.12, 13.55], [2.56, 10.23, 13.53], [6.35, 3.56, 14.33], [3.89, 8.68, 14.33], [1.23, 1.56, 14.33], [9.01, 6.68, 14.33], [6.68, 9.13, 14.45], [8.68, 1.11, 14.45], [3.56, 4.01, 14.45], [1.56, 6.23, 14.45], [1.11, 9.01, 14.79], [6.23, 6.35, 14.79], [4.01, 1.23, 14.79], [9.13, 3.89, 14.79], [2.56, 2.56, 15.78], [2.56, 7.68, 15.78], [7.68, 7.68, 15.78], [7.68, 2.56, 15.78], [0.0, 5.46, 15.78], [5.12, 9.9, 15.78], [5.12, 4.78, 15.78], [0.0, 0.34, 15.78], [4.01, 6.35, 16.78], [9.13, 9.01, 16.78], [1.11, 3.89, 16.78], [6.23, 1.23, 16.78], [8.68, 6.23, 17.11], [6.68, 4.01, 17.11], [1.56, 1.11, 17.11], [3.56, 9.13, 17.11], [9.01, 1.56, 17.23], [1.23, 6.68, 17.23], [3.89, 3.56, 17.23], [6.35, 8.68, 17.23], [7.68, 0.0, 18.0], [2.56, 5.12, 18.0], [4.78, 7.68, 18.34], [5.46, 2.56, 18.34], [0.34, 2.56, 18.34], [9.9, 7.68, 18.34], [2.56, 0.0, 18.68], [7.68, 5.12, 18.68], [1.23, 8.68, 19.45], [9.01, 3.56, 19.45], [6.35, 6.68, 19.45], [3.89, 1.56, 19.45], [1.56, 4.01, 19.57], [3.56, 6.23, 19.57], [8.68, 9.13, 19.57], [6.68, 1.11, 19.57], [6.23, 3.89, 19.91], [1.11, 1.23, 19.91], [9.13, 6.35, 19.91], [4.01, 9.01, 19.91], [7.68, 7.68, 20.9], [7.68, 2.56, 20.9], [2.56, 2.56, 20.9], [2.56, 7.68, 20.9], [5.12, 0.34, 20.9], [0.0, 4.78, 20.9], [0.0, 9.9, 20.9], [5.12, 5.46, 20.9], [9.13, 1.23, 21.9], [4.01, 3.89, 21.9], [6.23, 9.01, 21.9], [1.11, 6.35, 21.9], [3.56, 1.11, 22.23], [1.56, 9.13, 22.23], [6.68, 6.23, 22.23], [8.68, 4.01, 22.23], [3.89, 6.68, 22.35], [6.35, 1.56, 22.35], [9.01, 8.68, 22.35], [1.23, 3.56, 22.35], [2.58, 5.12, 23.16], [7.67, 10.22, 23.13], [9.99, 2.51, 23.46], [0.36, 7.73, 23.45], [5.38, 7.72, 23.48], [4.75, 2.54, 23.46], [7.68, 5.15, 23.76], [2.57, 10.21, 23.83], [6.32, 3.62, 24.46], [3.81, 8.61, 24.75], [1.31, 1.54, 24.68], [8.98, 6.71, 24.66], [6.63, 9.16, 24.78], [8.78, 1.02, 24.7], [3.59, 3.98, 24.77], [1.6, 6.33, 24.69], [1.05, 9.05, 25.05], [6.22, 6.41, 24.97], [4.07, 1.14, 25.05], [9.18, 3.85, 25.06], [2.7, 2.41, 26.15], [2.38, 7.83, 26.35], [7.58, 7.75, 26.0], [7.62, 2.49, 25.71], [0.1, 5.55, 25.85], [4.91, 9.76, 26.28], [5.14, 4.93, 26.02], [0.05, 0.32, 26.18], [3.82, 6.35, 26.97], [9.07, 8.99, 27.01], [1.3, 4.01, 26.65], [6.19, 1.14, 26.93], [7.02, 4.22, 27.08], [1.24, 1.54, 27.58], [3.14, 9.49, 27.55], [8.71, 1.66, 27.47], [0.94, 6.57, 27.52], [4.13, 3.53, 27.58], [6.27, 8.45, 27.56], [7.6, 10.08, 28.05], [2.55, 5.06, 28.02], [6.08, 2.79, 28.24], [10.09, 3.13, 27.95], [1.0, 4.17, 29.57], [9.63, 3.73, 41.01], [8.61, 1.68, 39.44], [9.64, 3.74, 37.75], [8.61, 1.69, 36.12], [9.64, 3.74, 34.43], [8.62, 1.7, 32.9], [9.67, 3.78, 31.08], [8.53, 1.71, 29.86], [0.42, 0.66, 41.01], [9.63, 8.85, 39.44], [0.42, 0.66, 37.75], [9.63, 8.85, 36.12], [0.42, 0.66, 34.46], [9.63, 8.84, 32.88], [0.4, 0.6, 31.17], [9.58, 8.9, 29.74], [1.44, 7.83, 41.01], [0.42, 5.78, 39.44], [1.45, 7.83, 37.75], [0.42, 5.78, 36.12], [1.44, 7.83, 34.43], [0.4, 5.79, 32.82], [1.48, 7.91, 31.08], [0.36, 6.22, 29.63], [6.56, 2.71, 41.01], [5.54, 0.66, 39.44], [6.57, 2.71, 37.75], [5.54, 0.66, 36.12], [6.57, 2.72, 34.51], [5.55, 0.66, 32.96], [6.57, 2.74, 31.33], [5.53, 0.67, 29.93], [7.58, 9.88, 41.01], [6.56, 7.83, 39.44], [7.59, 9.88, 37.75], [6.56, 7.83, 36.12], [7.59, 9.87, 34.5], [6.56, 7.81, 32.89], [7.58, 9.84, 31.27], [6.48, 7.93, 29.7], [8.61, 6.81, 41.01], [7.58, 4.76, 39.44], [8.61, 6.81, 37.75], [7.59, 4.76, 36.12], [8.61, 6.8, 34.42], [7.6, 4.76, 32.87], [8.57, 6.84, 31.05], [7.57, 4.71, 29.74], [3.49, 1.69, 41.01], [2.46, 9.88, 39.44], [3.49, 1.69, 37.75], [2.47, 9.88, 36.12], [3.49, 1.69, 34.51], [2.47, 9.87, 32.91], [3.53, 1.61, 31.31], [2.73, 9.82, 29.53], [4.51, 8.85, 41.01], [3.49, 6.8, 39.44], [4.52, 8.86, 37.75], [3.49, 6.81, 36.12], [4.51, 8.84, 34.47], [3.48, 6.79, 32.87], [4.52, 8.82, 31.18], [3.59, 6.83, 29.81], [5.54, 5.78, 41.01], [4.51, 3.73, 39.44], [5.54, 5.78, 37.75], [4.51, 3.73, 36.12], [5.54, 5.78, 34.45], [4.5, 3.74, 32.92], [5.54, 5.78, 31.12], [4.33, 3.7, 29.91], [2.46, 4.76, 41.01], [1.44, 2.71, 39.44], [2.47, 4.76, 37.75], [1.44, 2.71, 36.12], [2.47, 4.76, 34.45], [1.45, 2.69, 32.86], [2.39, 4.77, 31.18], [1.67, 2.13, 29.72]], "relaxed_positions_A": [[8.64, 6.4, 6.99], [4.77, 7.44, 8.2], [9.75, 7.62, 8.2], [2.53, 0.13, 8.53], [7.92, 5.1, 8.45], [1.36, 8.55, 8.93], [9.25, 3.62, 9.2], [6.37, 6.76, 9.15], [3.85, 1.58, 9.17], [3.63, 6.19, 9.25], [8.79, 9.01, 9.28], [6.96, 0.85, 9.42], [6.46, 4.0, 9.63], [1.24, 1.13, 9.73], [9.1, 6.34, 9.76], [4.07, 9.03, 9.29], [7.63, 7.8, 10.63], [7.76, 2.46, 10.38], [2.67, 2.43, 10.69], [2.55, 7.62, 10.59], [5.29, 0.43, 10.42], [10.12, 4.73, 10.75], [10.18, 9.93, 10.6], [5.22, 5.33, 10.61], [9.19, 1.22, 11.68], [4.03, 3.87, 11.65], [6.14, 9.03, 11.65], [1.13, 6.34, 11.6], [3.58, 1.1, 11.98], [1.57, 9.1, 11.91], [6.69, 6.24, 11.97], [8.69, 4.01, 12.03], [3.88, 6.68, 12.07], [6.37, 1.62, 12.05], [8.98, 8.69, 12.12], [1.26, 3.55, 11.98], [2.58, 5.12, 12.86], [7.64, 0.05, 12.85], [9.9, 2.55, 13.21], [0.33, 7.69, 13.19], [5.44, 7.68, 13.19], [4.82, 2.54, 13.2], [7.67, 5.12, 13.55], [2.56, 10.23, 13.53], [6.35, 3.56, 14.33], [3.89, 8.68, 14.33], [1.23, 1.56, 14.33], [9.01, 6.68, 14.33], [6.68, 9.13, 14.45], [8.68, 1.11, 14.45], [3.56, 4.01, 14.45], [1.56, 6.23, 14.45], [1.11, 9.01, 14.79], [6.23, 6.35, 14.79], [4.01, 1.23, 14.79], [9.13, 3.89, 14.79], [2.56, 2.56, 15.78], [2.56, 7.68, 15.78], [7.68, 7.68, 15.78], [7.68, 2.56, 15.78], [0.0, 5.46, 15.78], [5.12, 9.9, 15.78], [5.12, 4.78, 15.78], [0.0, 0.34, 15.78], [4.01, 6.35, 16.78], [9.13, 9.01, 16.78], [1.11, 3.89, 16.78], [6.23, 1.23, 16.78], [8.68, 6.23, 17.11], [6.68, 4.01, 17.11], [1.56, 1.11, 17.11], [3.56, 9.13, 17.11], [9.01, 1.56, 17.23], [1.23, 6.68, 17.23], [3.89, 3.56, 17.23], [6.35, 8.68, 17.23], [7.68, 0.0, 18.0], [2.56, 5.12, 18.0], [4.78, 7.68, 18.34], [5.46, 2.56, 18.34], [0.34, 2.56, 18.34], [9.9, 7.68, 18.34], [2.56, 0.0, 18.68], [7.68, 5.12, 18.68], [1.23, 8.68, 19.45], [9.01, 3.56, 19.45], [6.35, 6.68, 19.45], [3.89, 1.56, 19.45], [1.56, 4.01, 19.57], [3.56, 6.23, 19.57], [8.68, 9.13, 19.57], [6.68, 1.11, 19.57], [6.23, 3.89, 19.91], [1.11, 1.23, 19.91], [9.13, 6.35, 19.91], [4.01, 9.01, 19.91], [7.68, 7.68, 20.9], [7.68, 2.56, 20.9], [2.56, 2.56, 20.9], [2.56, 7.68, 20.9], [5.12, 0.34, 20.9], [0.0, 4.78, 20.9], [0.0, 9.9, 20.9], [5.12, 5.46, 20.9], [9.13, 1.23, 21.9], [4.01, 3.89, 21.9], [6.23, 9.01, 21.9], [1.11, 6.35, 21.9], [3.56, 1.11, 22.23], [1.56, 9.13, 22.23], [6.68, 6.23, 22.23], [8.68, 4.01, 22.23], [3.89, 6.68, 22.35], [6.35, 1.56, 22.35], [9.01, 8.68, 22.35], [1.23, 3.56, 22.35], [2.58, 5.12, 23.14], [7.67, 10.22, 23.11], [9.97, 2.53, 23.45], [0.36, 7.74, 23.44], [5.4, 7.71, 23.47], [4.75, 2.55, 23.45], [7.68, 5.15, 23.76], [2.57, 10.22, 23.83], [6.33, 3.62, 24.44], [3.83, 8.63, 24.69], [1.29, 1.54, 24.62], [8.99, 6.7, 24.63], [6.65, 9.13, 24.72], [8.77, 1.05, 24.66], [3.59, 3.98, 24.71], [1.59, 6.34, 24.64], [1.06, 9.05, 25.02], [6.23, 6.38, 24.95], [4.04, 1.16, 25.0], [9.18, 3.85, 25.05], [2.68, 2.44, 26.08], [2.42, 7.82, 26.27], [7.58, 7.75, 25.97], [7.62, 2.51, 25.7], [0.12, 5.57, 25.82], [4.94, 9.76, 26.19], [5.13, 4.91, 25.99], [0.03, 0.32, 26.11], [3.8, 6.32, 26.88], [9.02, 9.03, 26.92], [1.32, 4.03, 26.6], [6.23, 1.14, 26.77], [6.95, 4.16, 27.07], [1.24, 1.55, 27.46], [3.19, 9.47, 27.44], [8.71, 1.66, 27.43], [0.99, 6.6, 27.44], [4.09, 3.52, 27.5], [6.26, 8.49, 27.47], [7.58, 10.09, 27.98], [2.55, 5.08, 27.96], [5.97, 2.7, 28.16], [10.12, 3.11, 27.87], [0.99, 4.14, 29.47], [9.62, 3.74, 40.93], [8.6, 1.69, 39.36], [9.63, 3.74, 37.67], [8.6, 1.69, 36.04], [9.63, 3.75, 34.36], [8.61, 1.71, 32.83], [9.64, 3.79, 30.99], [8.55, 1.7, 29.77], [0.4, 0.67, 40.93], [9.62, 8.86, 39.36], [0.41, 0.67, 37.67], [9.62, 8.86, 36.04], [0.4, 0.67, 34.4], [9.62, 8.85, 32.81], [0.38, 0.61, 31.11], [9.58, 8.9, 29.69], [1.43, 7.84, 40.93], [0.4, 5.79, 39.36], [1.43, 7.84, 37.67], [0.41, 5.79, 36.04], [1.43, 7.83, 34.38], [0.39, 5.8, 32.75], [1.46, 7.91, 31.05], [0.4, 6.23, 29.56], [6.55, 2.72, 40.93], [5.52, 0.67, 39.36], [6.55, 2.72, 37.67], [5.53, 0.67, 36.04], [6.56, 2.73, 34.44], [5.54, 0.67, 32.89], [6.57, 2.75, 31.24], [5.47, 0.65, 29.88], [7.57, 9.89, 40.93], [6.55, 7.84, 39.36], [7.58, 9.89, 37.67], [6.55, 7.84, 36.04], [7.58, 9.88, 34.42], [6.55, 7.81, 32.82], [7.57, 9.85, 31.19], [6.44, 7.94, 29.66], [8.6, 6.81, 40.93], [7.57, 4.76, 39.36], [8.6, 6.82, 37.67], [7.57, 4.77, 36.04], [8.6, 6.81, 34.36], [7.59, 4.78, 32.79], [8.56, 6.83, 30.98], [7.51, 4.7, 29.64], [3.48, 1.69, 40.93], [2.45, 9.88, 39.36], [3.48, 1.7, 37.67], [2.45, 9.88, 36.04], [3.48, 1.7, 34.45], [2.45, 9.88, 32.84], [3.51, 1.65, 31.27], [2.77, 9.89, 29.42], [4.5, 8.86, 40.93], [3.48, 6.81, 39.36], [4.51, 8.86, 37.67], [3.48, 6.81, 36.04], [4.5, 8.85, 34.42], [3.47, 6.8, 32.82], [4.5, 8.84, 31.16], [3.55, 6.89, 29.77], [5.52, 5.79, 40.93], [4.5, 3.74, 39.36], [5.53, 5.79, 37.67], [4.5, 3.74, 36.04], [5.52, 5.79, 34.39], [4.5, 3.76, 32.86], [5.53, 5.79, 31.07], [4.33, 3.72, 29.86], [2.45, 4.77, 40.93], [1.43, 2.72, 39.36], [2.46, 4.77, 37.67], [1.43, 2.72, 36.04], [2.44, 4.77, 34.39], [1.43, 2.71, 32.8], [2.39, 4.77, 31.12], [1.67, 2.13, 29.63]], "largest_force_eV_per_A": 0.06}, "notes_on_the_results": {"known_limit": "Against measurements of liquid metals on crystals with a gap, this method's works of separation did worse than predicting no change. They are those of ideal, clean faces, and can be many times the measured ones, above all on diamond, SiC and nitrides. Where our DFT code holds a lanthanide's 4f shell in the core, it uses pslibrary's PAW files with an added f projector. That projector was set by agreement with VASP, so a repeat in VASP isn't wholly independent. ", "warnings": ["The slab of Lu₂O₃ carries a field, by which its levels are put 0.65 eV lower at the interface than in its middle. The values are less sure for that.", "Alone, the slab of Lu₂O₃ has states deep in its gap, as a face that isn't fully reconstructed does. Its bare levels, the dipole and the work may therefore be far from a real surface's, and so may the line-up where the crystals hardly bond."]}, "run_times": ["structure search with the learned potential PET-MAD and D3 (240 atoms): 934 s on 16 vCPUs (AMD EPYC).", "r²SCAN+rVV10 potentials and edges of a bulk crystal in our DFT code (40 atoms): 13 s on 16 vCPUs (AMD EPYC).", "HSE06 band edges of a bulk crystal in our DFT code (40 atoms): 102 s on 60 vCPUs (AMD EPYC).", "r²SCAN+rVV10 relaxation of a slab in our DFT code, 9 runs (160 to 240 atoms): 901 to 9,738 s each on 16 vCPUs (AMD EPYC).", "r²SCAN+rVV10 single point of a slab in our DFT code, 3 runs (240 atoms): 3,587 to 5,658 s each on 60 vCPUs (AMD EPYC, Intel Xeon).", "r²SCAN+rVV10 single point of a slab in our DFT code, 2 runs (160 atoms): 1,579 to 1,808 s each on 16 vCPUs (AMD EPYC).", "r²SCAN+rVV10 relaxation of a slab in our DFT code, 2 runs (80 atoms): 176 to 223 s each on 16 vCPUs (AMD EPYC).", "r²SCAN+rVV10 single point of a slab in our DFT code, 2 runs (80 atoms): 161 to 177 s each on 16 vCPUs (AMD EPYC, Intel Xeon)."]}